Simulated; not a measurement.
{"material": "P6₃mc GaN(0001)A on P6₃/mmc BN(0001)", "family": "junctions of semiconductors and insulators", "design": {"substrate": "BN", "film": "GaN", "fit": 1}, "method": "One abrupt interface between two stoichiometric slabs in vacuum, at 0 K, with the film strained to the substrate. Indices are on the axes of each space group's standard setting. Each crystal was relaxed beforehand in r²SCAN+rVV10 in VASP. The learned potential PET-MAD ranked its faces and endings, and with D3 chose the arrangement, and but for magnetic metals and some other magnets set the film's thinning and inner displacements and each slab's far face, which DFT holds as they are. r²SCAN+rVV10 in our DFT code (PAW, 480 eV, dipole correction) relaxed up to 6 Å on each side of the interface, and the same atoms of each slab alone, for up to three pairs of endings. The values are those of the pair with the highest work of separation less the cost of its two cuts, which is the potential's less what the bare slabs gain in DFT. Band edges are those of the unstrained bulk crystals in HSE06, plus any spin–orbit shift from r²SCAN in VASP, lined up by the atoms' potentials in each slab's middle, and followed to the interface along any field there.", "check_against_measurements": {"summary": "The valence offsets were compared with published measurements on 103 pairs, whatever face was measured, and the conduction offsets on 40, many of them derived from measured gaps. They were 0.91 and 0.93 eV off (root mean square). Half of the valence offsets were within 0.38 eV, but 19 missed by over 1 eV, and the worst by 3.9 eV. Sorted afterwards, those with a face that is said to be made neutral by a partly filled plane, or with a warning of a field, did no better than predicting no change, and those with a gap of over 6 eV were about 1.2 eV off. The work and the dipole are unchecked. About a fifth of the library was added after this comparison: most of its magnets, ordered alloys and semimetals, every crystal of over 24 atoms, and those with Pr, Nd or a noble gas.", "properties": {"valence offset": {"bar": "missed, with a mean error in a change of 0.92 eV, against a bar of 0.35 and 1.76 for predicting no change", "least_change_taken_as_resolved": "0.95 eV"}, "conduction offset": {"bar": "missed, with a mean error in a change of 0.70 eV, against a bar of 0.35 and 1.42 for predicting no change", "least_change_taken_as_resolved": "0.95 eV"}}}, "warnings": ["Nothing tests how far the two crystals would react in time, or whether this interface could be grown. Other faces, endings or oxygen contents can give very different values."], "caution": "Some of these results are doubtful; see the notes after them.", "substrate": {"formula": "BN", "space_group": "P6_3/mmc", "lattice_lengths_A": [2.502, 2.502, 6.471], "face": "(0001)", "cells_in_the_ending": 1, "outer_planes_before_relaxing": "BN, BN at 3.2 Å", "on_the_relaxed_bare_face": "each element's outermost atom lies at a depth of 0.0 Å for B and 0.0 Å for N", "hse06_gap_eV": 5.52, "r2scan_rvv10_gap_without_spin_orbit_coupling_eV": 4.72, "spin_orbit_coupling_included": false, "bare_ionisation_energy_eV": 6.59, "bare_electron_affinity_eV": 1.07}, "film": {"formula": "GaN", "space_group": "P6_3mc", "lattice_lengths_A": [3.182, 3.182, 5.183], "face": "(0001)A", "cells_in_the_ending": 4, "outer_planes_before_relaxing": "N, Ga₄ at 2.0 Å, N₄ at 2.6 Å", "on_the_relaxed_bare_face": "each element's outermost atom lies at a depth of 0.0 Å for N and 1.1 Å for Ga", "note": "The lattice lengths are the unstrained crystal's, and the bare levels the strained film's.", "hse06_gap_eV": 3.2, "r2scan_rvv10_gap_without_spin_orbit_coupling_eV": 2.32, "spin_orbit_coupling_included": true, "bare_ionisation_energy_eV": 7.35, "bare_electron_affinity_eV": 4.15}, "fit": "4 cells of GaN(0001)A on 7 of BN(0001), with [2-1-10] along [5-4-10], in 38.0 Å² and 156 atoms; the film is strained by +4.0% and +4.0% in the plane and −1.9% along its normal", "values": {"valence_offset_eV": -1.23, "conduction_offset_eV": -3.55, "work_of_separation_J_per_m2": 0.6, "shortest_distance_across_A": 1.58, "interface_dipole_eV": -0.47, "alignment": "staggered (type II), with the lower conduction edge in GaN and the higher valence edge in BN"}, "standard_errors": {}, "definitions": {"valence_offset_eV": "The film's valence edge less the substrate's.", "conduction_offset_eV": "The film's conduction edge less the substrate's.", "work_of_separation_J_per_m2": "The energy to part the interface into two relaxed slabs, with the film still strained.", "shortest_distance_across_A": "The shortest distance between an atom of the substrate and one of the film.", "interface_dipole_eV": "How far joining raises the film's levels against the substrate's, from where a common vacuum level puts them."}, "search": ["the learned potential PET-MAD, with D3's dispersion, relaxed 32 placings of 2 pairs of endings, and has a work of separation of 0.74 J/m² for this one", "BN ends, before relaxing and in one cell of its face, in BN, BN at 3.2 Å", "GaN(0001)A is made neutral by a partly filled outer plane, and ends, before relaxing and in 4 cells of its face, in N, Ga₄ at 2.0 Å, N₄ at 2.6 Å"], "other_endings": ["in the same DFT with GaN ending in Ga₃, N₄ at 0.6 Å, Ga₄ at 2.6 Å, which ranks 0.40 J/m² behind: valence offset +1.14 eV, conduction offset −1.18 eV, dipole +0.56 eV and work of separation 0.44 J/m², with a bare ionisation energy of 6.01 eV for GaN and Ga–N nearest across (its joined cell's furthest atom, of Ga, moved 0.36 Å; less sure, for a field in a slab, next to no gap in the joined cell and states deep in a bare slab's gap)"], "bonding": "shortest distance across 1.58 Å (N–B, the film's atom first); contacts within 1.17 times their covalent radii and 0.7 Å of both atoms' shortest: N–B 2.6 per nm² at 1.58 Å", "structure": {"cell_A": [[-1.251, 6.501, 0.0], [-5.005, -4.334, 0.0], [0.0, 0.0, 53.76]], "symbols": "B N B N B N B N B N B N B N B N B N B N B N B N B N B N B N B N B N B N B N B N B N B N B N B N B N B N B N B N B N B N B N B N B N B N B N B N B N B N B N B N B N B N N N N Ga Ga Ga Ga N N N N Ga Ga Ga Ga N N N N Ga Ga Ga Ga N N N N Ga Ga Ga Ga N N N N Ga Ga Ga Ga N N N N Ga Ga Ga Ga N N N N Ga Ga Ga Ga N N N N Ga Ga Ga Ga N N N N Ga Ga Ga Ga N", "substrate_atoms": 84, "positions_from_the_learned_potential_A": [[-3.74, -0.72, 6.6], [-2.49, -1.44, 6.6], [-2.51, -1.45, 9.92], [-3.76, -0.73, 9.92], [-3.75, -0.72, 13.29], [-2.5, -1.44, 13.29], [-2.5, -1.44, 16.53], [-3.75, -0.72, 16.53], [-3.75, -0.71, 19.88], [-2.5, -1.44, 19.86], [-2.52, -1.44, 23.11], [-3.75, -0.73, 23.14], [-4.99, 1.44, 6.6], [-3.74, 0.72, 6.6], [-3.76, 0.71, 9.92], [-5.01, 1.44, 9.92], [-5.0, 1.44, 13.29], [-3.75, 0.72, 13.29], [-3.75, 0.72, 16.53], [-5.0, 1.44, 16.53], [-5.0, 1.45, 19.88], [-3.75, 0.73, 19.87], [-3.75, 0.74, 23.59], [-5.02, 1.47, 23.13], [-2.49, 1.44, 6.6], [-1.23, 0.72, 6.6], [-1.26, 0.71, 9.92], [-2.51, 1.44, 9.92], [-2.5, 1.44, 13.29], [-1.25, 0.72, 13.29], [-1.25, 0.72, 16.53], [-2.5, 1.44, 16.53], [-2.5, 1.45, 19.88], [-1.25, 0.73, 19.87], [-1.26, 0.74, 23.09], [-2.48, 1.47, 23.13], [-3.74, 3.61, 6.6], [-2.49, 2.89, 6.6], [-2.51, 2.88, 9.92], [-3.76, 3.6, 9.92], [-3.75, 3.61, 13.29], [-2.5, 2.89, 13.29], [-2.5, 2.89, 16.53], [-3.75, 3.61, 16.53], [-3.75, 3.62, 19.87], [-2.5, 2.9, 19.86], [-2.49, 2.89, 23.1], [-3.75, 3.61, 23.11], [-4.99, -2.89, 6.6], [-4.99, 2.89, 6.6], [-5.01, 2.88, 9.92], [-5.01, -2.9, 9.92], [-5.0, -2.89, 13.29], [-5.0, 2.89, 13.29], [-5.0, 2.89, 16.53], [-5.0, -2.89, 16.53], [-5.0, -2.88, 19.87], [-5.0, 2.9, 19.87], [-5.01, 2.89, 23.09], [-5.0, -2.88, 23.06], [-1.23, 3.61, 6.6], [-4.99, -1.44, 6.6], [-5.01, -1.45, 9.92], [-1.26, 3.6, 9.92], [-1.25, 3.61, 13.29], [-5.0, -1.44, 13.29], [-5.0, -1.44, 16.53], [-1.25, 3.61, 16.53], [-1.25, 3.62, 19.87], [-5.0, -1.44, 19.87], [-4.99, -1.43, 23.09], [-1.24, 3.63, 23.11], [-1.23, -0.72, 6.6], [-1.23, 5.06, 6.6], [-1.26, 5.05, 9.92], [-1.26, -0.73, 9.92], [-1.25, -0.72, 13.29], [-1.25, 5.06, 13.29], [-1.25, 5.06, 16.53], [-1.25, -0.72, 16.53], [-1.25, -0.71, 19.87], [-1.25, 5.06, 19.86], [-1.25, 5.08, 23.1], [-1.26, -0.71, 23.11], [-1.86, 1.1, 47.16], [-4.39, -1.09, 47.16], [-5.02, 2.2, 47.16], [-3.23, 2.26, 46.63], [-2.7, -0.48, 46.63], [-5.01, -2.87, 46.69], [-5.33, 0.44, 46.63], [-3.12, 2.57, 44.71], [-2.49, -0.72, 44.71], [-5.01, -2.87, 44.68], [-5.65, 0.38, 44.71], [-2.51, 4.35, 44.12], [-1.84, 1.11, 44.12], [-4.39, -1.1, 44.12], [-5.03, 2.21, 44.12], [-2.51, 4.35, 42.17], [-1.88, 1.1, 42.17], [-4.38, -1.06, 42.17], [-5.01, 2.19, 42.17], [-3.13, 2.55, 41.59], [-2.51, -0.7, 41.59], [-5.01, -2.87, 41.59], [-5.63, 0.38, 41.59], [-3.13, 2.55, 39.63], [-2.5, -0.7, 39.63], [-5.01, -2.87, 39.63], [-5.63, 0.38, 39.63], [-2.51, 4.35, 39.04], [-1.88, 1.1, 39.04], [-4.38, -1.06, 39.04], [-5.01, 2.19, 39.04], [-2.51, 4.35, 37.08], [-1.88, 1.1, 37.08], [-4.38, -1.06, 37.08], [-5.01, 2.19, 37.08], [-3.13, 2.55, 36.5], [-2.51, -0.7, 36.5], [-5.01, -2.87, 36.5], [-5.63, 0.38, 36.5], [-3.13, 2.55, 34.54], [-2.5, -0.7, 34.54], [-5.01, -2.87, 34.54], [-5.63, 0.38, 34.54], [-2.51, 4.35, 33.96], [-1.88, 1.1, 33.96], [-4.38, -1.06, 33.96], [-5.01, 2.19, 33.96], [-2.51, 4.35, 32.0], [-1.88, 1.1, 32.0], [-4.38, -1.06, 32.0], [-5.01, 2.19, 32.0], [-3.13, 2.55, 31.42], [-2.51, -0.7, 31.42], [-5.01, -2.87, 31.42], [-5.63, 0.38, 31.42], [-3.12, 2.57, 29.44], [-2.49, -0.72, 29.44], [-5.01, -2.87, 29.47], [-5.66, 0.37, 29.44], [-2.5, 4.35, 28.74], [-1.9, 1.1, 28.95], [-4.37, -1.05, 28.95], [-5.0, 2.17, 28.95], [-2.5, 4.35, 26.61], [-1.83, 1.11, 27.0], [-4.39, -1.12, 27.0], [-5.04, 2.22, 27.0], [-3.2, 2.37, 26.25], [-2.62, -0.56, 26.24], [-5.01, -2.87, 26.78], [-5.45, 0.41, 26.24], [-3.75, 0.74, 25.16]], "relaxed_positions_A": [[-3.74, -0.72, 6.6], [-2.49, -1.44, 6.6], [-2.51, -1.45, 9.92], [-3.76, -0.73, 9.92], [-3.75, -0.72, 13.29], [-2.5, -1.44, 13.29], [-2.5, -1.44, 16.53], [-3.75, -0.72, 16.53], [-3.74, -0.72, 19.85], [-2.49, -1.44, 19.85], [-2.51, -1.44, 23.11], [-3.75, -0.73, 23.13], [-4.99, 1.44, 6.6], [-3.74, 0.72, 6.6], [-3.76, 0.71, 9.92], [-5.01, 1.44, 9.92], [-5.0, 1.44, 13.29], [-3.75, 0.72, 13.29], [-3.75, 0.72, 16.53], [-5.0, 1.44, 16.53], [-4.99, 1.45, 19.85], [-3.74, 0.72, 19.84], [-3.75, 0.74, 23.54], [-5.02, 1.47, 23.12], [-2.49, 1.44, 6.6], [-1.23, 0.72, 6.6], [-1.26, 0.71, 9.92], [-2.51, 1.44, 9.92], [-2.5, 1.44, 13.29], [-1.25, 0.72, 13.29], [-1.25, 0.72, 16.53], [-2.5, 1.44, 16.53], [-2.49, 1.44, 19.85], [-1.24, 0.72, 19.85], [-1.26, 0.75, 23.1], [-2.48, 1.47, 23.13], [-3.74, 3.61, 6.6], [-2.49, 2.89, 6.6], [-2.51, 2.88, 9.92], [-3.76, 3.6, 9.92], [-3.75, 3.61, 13.29], [-2.5, 2.89, 13.29], [-2.5, 2.89, 16.53], [-3.75, 3.61, 16.53], [-3.74, 3.61, 19.84], [-2.49, 2.89, 19.85], [-2.49, 2.89, 23.11], [-3.75, 3.61, 23.15], [-4.99, -2.89, 6.6], [-4.99, 2.89, 6.6], [-5.01, 2.88, 9.92], [-5.01, -2.9, 9.92], [-5.0, -2.89, 13.29], [-5.0, 2.89, 13.29], [-5.0, 2.89, 16.53], [-5.0, -2.89, 16.53], [-4.99, -2.89, 19.84], [-4.99, 2.89, 19.85], [-5.0, 2.89, 23.1], [-5.0, -2.88, 23.1], [-1.23, 3.61, 6.6], [-4.99, -1.44, 6.6], [-5.01, -1.45, 9.92], [-1.26, 3.6, 9.92], [-1.25, 3.61, 13.29], [-5.0, -1.44, 13.29], [-5.0, -1.44, 16.53], [-1.25, 3.61, 16.53], [-1.24, 3.61, 19.84], [-4.99, -1.44, 19.85], [-4.99, -1.43, 23.1], [-1.24, 3.63, 23.15], [-1.23, -0.72, 6.6], [-1.23, 5.06, 6.6], [-1.26, 5.05, 9.92], [-1.26, -0.73, 9.92], [-1.25, -0.72, 13.29], [-1.25, 5.06, 13.29], [-1.25, 5.06, 16.53], [-1.25, -0.72, 16.53], [-1.24, -0.72, 19.84], [-1.24, 5.06, 19.85], [-1.25, 5.09, 23.11], [-1.26, -0.71, 23.15], [-1.85, 1.1, 47.13], [-4.39, -1.1, 47.13], [-5.02, 2.2, 47.13], [-3.23, 2.25, 46.59], [-2.7, -0.48, 46.59], [-5.0, -2.88, 46.65], [-5.33, 0.43, 46.59], [-3.12, 2.56, 44.67], [-2.49, -0.72, 44.67], [-5.0, -2.87, 44.64], [-5.65, 0.37, 44.67], [-2.5, 4.35, 44.09], [-1.84, 1.11, 44.09], [-4.39, -1.1, 44.09], [-5.03, 2.21, 44.09], [-2.5, 4.35, 42.13], [-1.88, 1.1, 42.13], [-4.38, -1.07, 42.13], [-5.01, 2.18, 42.13], [-3.13, 2.54, 41.55], [-2.5, -0.71, 41.55], [-5.01, -2.87, 41.55], [-5.63, 0.38, 41.55], [-3.13, 2.55, 39.59], [-2.5, -0.71, 39.59], [-5.01, -2.87, 39.59], [-5.63, 0.38, 39.59], [-2.5, 4.35, 39.01], [-1.88, 1.1, 39.01], [-4.38, -1.07, 39.01], [-5.01, 2.18, 39.01], [-2.5, 4.35, 37.05], [-1.88, 1.1, 37.05], [-4.38, -1.07, 37.05], [-5.01, 2.18, 37.05], [-3.13, 2.54, 36.47], [-2.5, -0.71, 36.47], [-5.01, -2.87, 36.47], [-5.63, 0.38, 36.47], [-3.13, 2.55, 34.51], [-2.5, -0.71, 34.51], [-5.01, -2.87, 34.51], [-5.63, 0.38, 34.51], [-2.5, 4.35, 33.93], [-1.88, 1.1, 33.93], [-4.38, -1.07, 33.93], [-5.01, 2.18, 33.93], [-2.5, 4.35, 31.96], [-1.88, 1.1, 31.96], [-4.38, -1.07, 31.96], [-5.01, 2.18, 31.96], [-3.13, 2.54, 31.38], [-2.5, -0.71, 31.38], [-5.01, -2.87, 31.38], [-5.63, 0.38, 31.38], [-3.12, 2.56, 29.41], [-2.49, -0.72, 29.41], [-5.0, -2.87, 29.45], [-5.65, 0.37, 29.41], [-2.5, 4.35, 28.68], [-1.89, 1.1, 28.9], [-4.37, -1.06, 28.9], [-5.0, 2.17, 28.9], [-2.5, 4.35, 26.6], [-1.82, 1.12, 26.96], [-4.39, -1.12, 26.96], [-5.04, 2.22, 26.96], [-3.2, 2.37, 26.17], [-2.62, -0.56, 26.18], [-5.0, -2.87, 26.69], [-5.44, 0.4, 26.17], [-3.75, 0.74, 25.12]], "largest_force_eV_per_A": 0.036}, "notes_on_the_results": {"warnings": ["The slab of GaN carries a field, by which its levels are put 0.13 eV lower at the interface than in its middle. The values are less sure for that.", "Alone, the slab of GaN has states deep in its gap, as a face that isn't fully reconstructed does. Its bare levels, the dipole and the work may therefore be far from a real surface's, and so may the line-up where the crystals hardly bond.", "The joined cell has next to no gap in r²SCAN, so the offsets depend on how the states there are filled.", "The joined cell has rearranged, moving an atom of N in GaN by 2.1 Å, and another search could end elsewhere.", "Alone, the slab of GaN has rearranged, moving an atom of N by 2.1 Å, much as in the joined cell. Its bare levels are that slab's, and the work is measured against it."]}, "run_times": ["structure search with the learned potential PET-MAD and D3 (156 atoms): 851 s on 16 vCPUs (AMD EPYC).", "r²SCAN+rVV10 potentials and edges of a bulk crystal in our DFT code, 2 runs (4 atoms): 3 to 6 s each on 16 vCPUs (AMD EPYC, Intel Xeon).", "HSE06 band edges of a bulk crystal in our DFT code, 2 runs (4 atoms): 4 to 9 s each on 16 vCPUs (AMD EPYC, Intel Xeon).", "r²SCAN+rVV10 relaxation of a slab in our DFT code, 5 runs (72 to 156 atoms): 30 to 492 s each on 16 vCPUs (AMD EPYC, Intel Xeon).", "r²SCAN+rVV10 single point of a slab in our DFT code, 5 runs (72 to 156 atoms): 19 to 153 s each on 16 vCPUs (AMD EPYC)."]}